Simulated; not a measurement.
{"series": "Co clusters on bare InP(110)", "what_changes": "the number of atoms", "about": "These values are gathered from the members' own records, and the series may have further members that aren't given here. A pair of members is compared in the methods that have both. The methods disagree on it if two put it in opposite orders, each by more than any stated margin, and it's otherwise too close to tell if one is within that margin. Signs are counted likewise. A percentage is null where the mean size is within the margin. Agreement between methods doesn't show that they're right.", "quantities": [{"quantity": "energy per atom over the bulk metal, in eV", "methods_and_checks": ["Slab DFT in our DFT code, on the lowest flat and heaped clusters that a search with learned potentials and DFT found. Each semilocal method relaxed those, and any hybrid's or VASP's values are single points. A positive binding is a gain. One that breaks or much stretches a bond of the slab counts as reacted, and is used only where no other was found, or where most clusters react. A cluster is heaped if an atom sits on top of others, or stands over 1.2 Å above one and clearly further from the slab, so an upright one counts. Any other is called flat, and can be tilted, puckered or even three-dimensional. Either may be a saddle. This method missed our own marks against measurements. In r²SCAN+rVV10, dimers' binding on metals had a median error of 47% (0.09 eV; always guessing the measured median gives 34%), too strong in 6 of 14, with the right sign in 10 of 11 changes over 0.1 eV. Lone atoms' binding, nearly all on metals, had a median error of 26% (0.53 eV; always guessing the measured median gives 15%), too strong in 21 of 26, with the right sign in 48 of 62 changes over 0.1 eV. Whether the flat cluster of six is the lower gave the observed wetting in 50 of 59 pairs, and wrongly said 'wets' in 9 and 'does not wet' in 0, while guessing that metals alone are wetted gets 50. No nitride, silica or passivated face was among these. The search can miss a form's lowest cluster, and the slab, its mesh or a sheet's cell can be too small. A search of twice the effort from another seed, on 25 random pairs whose surface mostly stays intact, ended over 0.1 eV lower for 8 of 129 structures and as much higher for 1 (by at most 1.2 eV, or 11% of that one's binding against free atoms). It found 6 forms that the first hadn't, and missed 3. With a denser mesh (and a metal one layer thicker) or a wider sheet, the binding per atom of 12 clusters of four against free atoms moved by at most 0.09 eV (2%). Heaped less flat moved by at most 0.11 eV (10% of its mean size), but for one case whose new search missed the lowest heap, by 2.0 eV."], "members": [{"member": "2 atoms", "note": "In PBEsol and rev-vdW-DF2 its lone adatom is another, from a wider search. The surface reacts, and a lower structure may well have been missed.", "r²SCAN+rVV10": 1.15, "PBEsol": 0.77, "rev-vdW-DF2": 0.72}, {"member": "3 atoms", "note": "In PBEsol and rev-vdW-DF2 its lone adatom is another, from a wider search. In PBEsol a structure is from another search. The surface reacts, and a lower structure may well have been missed.", "r²SCAN+rVV10": 0.9, "PBEsol": 0.69, "rev-vdW-DF2": 0.65}], "agreement": {"margin": 0.04, "all methods": {"on_each_member's_sign": {"agree": 2, "disagree": 0}, "on_each_pair's_order": {"agree": 1, "disagree": 0}}, "PBEsol against r²SCAN+rVV10": {"on_each_member's_sign": {"agree": 2, "disagree": 0}, "on_each_pair's_order": {"agree": 1, "disagree": 0}, "mean_difference": -0.295, "mean_absolute_difference_as_percent_of_the_mean_size": 28.8, "mean_absolute_difference_in_changes_between_members_as_percent_of_their_mean_size": 68.0}, "rev-vdW-DF2 against r²SCAN+rVV10": {"on_each_member's_sign": {"agree": 2, "disagree": 0}, "on_each_pair's_order": {"agree": 1, "disagree": 0}, "mean_difference": -0.34, "mean_absolute_difference_as_percent_of_the_mean_size": 33.2, "mean_absolute_difference_in_changes_between_members_as_percent_of_their_mean_size": 72.0}}}]}